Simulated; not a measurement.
{"film": "amorphous In–Ga oxide (In:Ga = 1:5)", "defect": "one H in an oxygen vacancy", "series": "Single H atoms in oxygen vacancies in amorphous In–Ga oxide (In:Ga = 1:5), from site to site", "method": "Plane-wave PAW DFT in our DFT code, at the one k-point (¼, ¼, ¼) and at the film's own fixed lattice. r²SCAN found the structures, with the middle of a smooth cutoff at 330 eV in the searches and then at 540 eV. HSE06, DD-PBE0 and HISS are single points at those structures, at 510 eV. DD-PBE0 has 1/ε∞ = 0.298 of exact exchange, by the film's calculated ε∞, and HISS is a double range-separated hybrid. An even number of electrons was relaxed without spin, and then tested for a lower magnetic state in r²SCAN, but in the hybrids only at saddles with a narrow gap. \"HSE06, relaxed\" is no single point, but has each structure converged again in HSE06. At each charge DFT relaxed starting structures about the site, and for a full shell that stayed there a learned potential proposed more. The lowest form at the site was taken, which needn't be the lowest in the cell. Where hops were searched, it then settled, step by step, into any lower minimum that it reaches with its electrons kept, either over less than 0.2 eV or, if that minimum is no hop away, by a way no higher than its lowest hop. Values are for the settled form unless they say otherwise. Only forms with the H on metal were searched, and a hydroxyl beside trapped electrons may lie lower. Further electrons count as the defect's if a metal within 4.2 Å of the H has a good share of them, so their trap may be a new bond beside it. Some starts at −1 moved metals or an O by 1 to 3 Å to make room for one, and how fast such a form arises is unknown. The learned potential followed up only the first round of those starts, and only where that gave a new or lower form. A hop moves an O or H by over 1.5 Å to another site, or changes what an H is bonded to. It keeps any trapped electrons at every minimum and saddle on its way, and in r²SCAN has a barrier back of at least 0.15 eV. Its barrier is r²SCAN's highest saddle over the start, with no zero-point energy or correction for images. Where it has several, those within 0.1 eV of that one were tested too, and some lower ones, as where its prefactor is large. Its rate adds the waiting time over any of them that lengthens the wait by a quarter or more in some method. An untested one may still be the slowest. A rate is along that one way, and counts no time in any minimum but the start. A hop's end may fall further. A single hop may be undone, so these aren't the activation energies of diffusion. Climbing-image nudged elastic bands (NEBs) ran towards the likeliest neighbouring minima. A saddle was sought at each hump, and any that converged was relaxed down both sides, until saddles, or NEBs with no hump, joined the two ends, or a few rounds had run. The lowest hops found are given, with each sort of end in turn. Rates are from harmonic transition-state theory with quantum modes and no thermal expansion, times Skodje and Truhlar's tunnelling factor for a parabolic barrier. A prefactor is one saddle's rate divided by exp(−barrier/kT), so it includes the zero-point energy, which the barrier leaves out. Every method's rate has r²SCAN's prefactor, in which any other mode within 15 cm⁻¹ of zero counts as 15. The modes are the whole cell's, at the lower cutoff. Structures and charges are r²SCAN's. In, Ga and Zn count as bonded to O within 2.65, 2.35 and 2.5 Å, and to H within 2.45, 2.2 and 2.25. A bond to O is broken or made if it passes that by 0.15 Å on both sides. Coordinates are in Å from the O, the vacant site, the H or the middle of two H.", "film's_making": "The film is modelled by 8 cubic, periodic and stoichiometric cells of 180 atoms, with no surface and no hydrogen of their own. A learned potential cooled each from a melt, at 10 K/ps from 1,900 to 700 K, at no pressure. r²SCAN relaxed the cells to zero pressure, though a cube keeps a shear stress of about 1 GPa, and aged them: it put a vacancy (neutral, and +2) or a proton at each O, or a hydride beside each metal atom, relaxed, undid that and relaxed again, and kept any form that was over 0.04 eV lower with no O–O or metal–metal bond. A wider search can still find lower ones. A sputtered or ALD film isn't made so, and its structure may differ.", "known_errors": "At 34 sites r²SCAN's search was repeated with twice the effort and another seed. Of their 50 lowest barriers, 37 stayed within 0.05 eV. The rest moved by a median of 24%, and three several-fold, mostly as the defect began in another form. At the full cutoff and with opposite finite differences, 12 hops' r²SCAN prefactors moved by 0.08 of a decade (root mean square; 20%), but the harmonic approximation itself wasn't tested. Converged again in cells eight times as large, in r²SCAN at the lower cutoff, 61 barriers moved by 0.10 eV (root mean square; 12% of their mean), and most where the defect rearranges the film widely. Nine more had saddles whose filled level lay over r²SCAN's conduction edge or within 0.3 eV of it, and at least four of those ionised. Even with their electrons kept at the defect, the nine fell by 25% on average (17% in HSE06 at those structures), and two by over 75%. At the same structures, 31 r²SCAN barriers differed in VASP by 0.05 eV (root mean square; 6%). Against the RPA at the same structures, 36 barriers of defects with H were on average 12% lower in r²SCAN, and 7 to 8% in HSE06 and DD-PBE0, while HISS's scattered by 12%. For 24 of bare vacancies, the root mean square difference was 5% in HSE06 and DD-PBE0, 10% in r²SCAN and 14% in HISS.", "lab_check": "We found no measured barrier or rate that is known to be this defect's, so these values are unchecked. Models of films' anneals and transistors' drift that were built on like calculations have missed their tests against measurements.", "cell": {"atoms": "In12 Ga60 O108", "side_Å": 12.98, "film's_density_g/cm³": 5.5}, "site": "cell 8, site 93 (InGa2), an O that was chosen at random, apart from its cell's others", "charges": [{"charge": "+1", "start": {"vacant_O_site_in_the_perfect_film": {"its_metals_(and_how_many_O_each_has)": "Ga at 1.82 Å (4 O), Ga at 1.85 Å (4 O), In at 2.13 Å (5 O)", "Bader_charge_e": -1.31, "electron's_potential_energy_over_the_mean_at_O_eV": -0.03}, "hydrogen_is": "H on metal", "hydrogen": [{"nearest_O_Å": 2.492, "its_metals": "Ga at 1.64 Å (3 O), Ga at 1.79 Å (4 O)", "Bader_charge_e": -0.44}]}, "search": "36 relaxations at neighbouring places, 27 NEBs and 33 saddles", "hops": [{"hop": "from H on metal to a hydroxyl", "saddles_on_the_way": 1, "H_moves_Å": [1.96], "film's_change": {"furthest_move": "O by 0.47 Å", "bonds_broken": "1 Ga–O", "bonds_made": "1 Ga–O"}, "saddle": {"its_unstable_mode_moves_most": "H", "hydrogen": [{"nearest_O_Å": 1.436, "next_O_Å": 2.73, "between_those_O_Å": 3.41, "nearest_O's_metals": "Ga at 1.86 Å (4 O), Ga at 1.87 Å (4 O)", "its_metals": "Ga at 1.91 Å (4 O), Ga at 1.94 Å (3 O)", "Bader_charge_e": -0.06}], "atoms_within_3.5_Å_of_the_moving_H_xyz": "H 0.00 0.00 0.00; O 0.63 0.22 1.27; Ga -1.64 0.95 -0.22; Ga 0.07 -1.04 -1.64; Ga -0.46 -0.64 2.52; Ga 2.37 0.85 1.06; O 1.93 -1.05 -1.61; O -2.76 -0.55 0.22; O -0.41 2.75 -0.51; O -1.63 1.74 1.54; O -0.32 -2.77 -0.94; O 2.37 1.81 -0.53; O 0.82 1.47 -2.58; O -0.60 -2.37 1.90; In -1.94 -2.49 0.36; Ga 2.45 0.68 -2.06; Ga -0.51 3.16 1.29", "imaginary_wavenumber_cm⁻¹": 1218}, "end": {"hydrogen_is": "a hydroxyl", "hydrogen": [{"nearest_O_Å": 0.977, "next_O_Å": 2.65, "between_those_O_Å": 2.7, "nearest_O's_metals": "Ga at 1.90 Å (4 O), Ga at 1.96 Å (4 O)", "Bader_charge_e": 0.54}], "trapped_electrons": {"of_the_highest_filled_level": "Ga with 3 O has 16% (and gains 0.63 e), Ga with 3 O has 16% (and gains 0.60 e)", "closest_of_those_metals": "Ga–Ga at 2.69 Å, against 3.61 in the perfect film"}}, "end_over_the_start_eV": {"r²SCAN": 0.17, "HSE06": 0.1, "DD-PBE0": 0.14, "HISS": 0.25, "HSE06, relaxed": 0.1}, "barrier_eV": {"r²SCAN": 1.02, "HSE06": 1.06, "DD-PBE0": 1.14, "HISS": 1.32, "HSE06, relaxed": 1.06}, "barrier's_range_across_methods": {"eV": 0.3, "percent_of_their_mean": 27}, "repeats": [{"method": "Exact exchange with RPA correlation in our DFT code, on r²SCAN's orbitals, with a screening cutoff of 200 eV and at the same k-point and structures. The program warns of so coarse a mesh, but in one InGaZnO₄ cell a 2×2×2 one moved a level and two barriers by under 0.01 eV (about 1% of a barrier).", "barrier_eV": 1.19}], "zero-point_change_eV": -0.1, "rates": {"100 °C": {"prefactor_THz": 570.0, "log10_of_the_rate_per_second": {"r²SCAN": 1.0, "HSE06": 0.4, "DD-PBE0": -0.6, "HISS": -3.0, "HSE06, relaxed": 0.5}, "range_in_decades": 4.1, "H's_rate_over_D's": 3.4}, "250 °C": {"prefactor_THz": 180.0, "log10_of_the_rate_per_second": {"r²SCAN": 4.5, "HSE06": 4.0, "DD-PBE0": 3.3, "HISS": 1.6, "HSE06, relaxed": 4.0}, "range_in_decades": 2.9, "H's_rate_over_D's": 2.1}, "400 °C": {"prefactor_THz": 110.0, "log10_of_the_rate_per_second": {"r²SCAN": 6.4, "HSE06": 6.1, "DD-PBE0": 5.5, "HISS": 4.2, "HSE06, relaxed": 6.1}, "range_in_decades": 2.2, "H's_rate_over_D's": 1.8}}}, {"hop": "from H on metal to a hydroxyl", "saddles_on_the_way": 1, "H_moves_Å": [1.87], "film's_change": {"furthest_move": "Ga by 0.42 Å", "bonds_broken": "1 Ga–O"}, "saddle": {"its_unstable_mode_moves_most": "H", "hydrogen": [{"nearest_O_Å": 1.421, "next_O_Å": 2.44, "between_those_O_Å": 2.7, "nearest_O's_metals": "Ga at 1.95 Å (5 O), Ga at 1.95 Å (6 O), In at 2.11 Å (5 O)", "its_metals": "Ga at 1.82 Å (3 O), Ga at 2.01 Å (4 O)", "Bader_charge_e": -0.03}], "atoms_within_3.5_Å_of_the_moving_H_xyz": "H 0.00 0.00 0.00; O 0.89 0.74 -0.82; Ga 0.17 -1.82 -0.01; Ga -1.34 0.23 1.49; O -0.23 2.10 1.22; Ga 2.61 -0.04 -0.30; O 2.04 -1.77 0.07; O -0.05 -2.01 -1.81; Ga 1.38 2.40 0.08; O -1.60 0.25 -2.33; O 2.46 1.12 1.20; O -2.58 1.35 0.50; In 0.40 0.68 -2.87; O 0.65 -0.32 3.05; Ga -1.57 2.91 0.07; O -2.49 -1.26 1.95", "imaginary_wavenumber_cm⁻¹": 1252}, "end": {"hydrogen_is": "a hydroxyl", "hydrogen": [{"nearest_O_Å": 0.978, "next_O_Å": 2.3, "between_those_O_Å": 2.7, "nearest_O's_metals": "Ga at 2.00 Å (6 O), Ga at 2.04 Å (5 O), In at 2.14 Å (5 O)", "Bader_charge_e": 0.56}], "trapped_electrons": {"of_the_highest_filled_level": "Ga with 3 O has 19% (and gains 0.66 e), Ga with 3 O has 17% (and gains 0.57 e)", "closest_of_those_metals": "Ga–Ga at 2.72 Å, against 3.61 in the perfect film"}}, "end_over_the_start_eV": {"r²SCAN": 0.22, "HSE06": 0.15, "DD-PBE0": 0.18, "HISS": 0.25, "HSE06, relaxed": 0.15}, "barrier_eV": {"r²SCAN": 1.03, "HSE06": 1.07, "DD-PBE0": 1.13, "HISS": 1.28, "HSE06, relaxed": 1.07}, "barrier's_range_across_methods": {"eV": 0.26, "percent_of_their_mean": 23}, "zero-point_change_eV": -0.07, "rates": {"100 °C": {"prefactor_THz": 210.0, "log10_of_the_rate_per_second": {"r²SCAN": 0.5, "HSE06": -0.1, "DD-PBE0": -1.0, "HISS": -3.0, "HSE06, relaxed": -0.1}, "range_in_decades": 3.5, "H's_rate_over_D's": 3.4}, "250 °C": {"prefactor_THz": 69.0, "log10_of_the_rate_per_second": {"r²SCAN": 4.0, "HSE06": 3.6, "DD-PBE0": 2.9, "HISS": 1.5, "HSE06, relaxed": 3.5}, "range_in_decades": 2.5, "H's_rate_over_D's": 2.1}, "400 °C": {"prefactor_THz": 45.0, "log10_of_the_rate_per_second": {"r²SCAN": 6.0, "HSE06": 5.7, "DD-PBE0": 5.2, "HISS": 4.1, "HSE06, relaxed": 5.7}, "range_in_decades": 1.9, "H's_rate_over_D's": 1.7}}}, {"hop": "from H on metal to a hydroxyl", "saddles_on_the_way": 1, "H_moves_Å": [2.56], "film's_change": {"furthest_move": "Ga by 0.75 Å", "move_over_0.5_Å": "1 Ga", "bonds_broken": "3 Ga–O", "bonds_made": "1 Ga–O"}, "saddle": {"its_unstable_mode_moves_most": "H", "hydrogen": [{"nearest_O_Å": 1.212, "next_O_Å": 2.71, "between_those_O_Å": 3.43, "nearest_O's_metals": "Ga at 1.82 Å (4 O), In at 2.17 Å (5 O)", "Bader_charge_e": 0.17}], "atoms_within_3.5_Å_of_the_moving_H_xyz": "H 0.00 0.00 0.00; O -0.85 0.10 0.86; Ga 1.43 -0.60 -0.95; Ga -0.63 1.91 0.78; In -0.36 -2.00 1.07; O 1.17 -2.43 -0.28; O -2.34 -0.82 -1.78; O 1.27 -0.67 -2.79; O 0.91 -1.71 2.64; O -1.57 2.88 -0.44; O 1.87 1.31 2.45; In -0.78 -0.57 -3.23; O 0.87 3.29 0.37; Ga 0.92 0.02 3.30; O 3.32 -0.54 -0.83; O 2.24 2.01 -1.74", "imaginary_wavenumber_cm⁻¹": 1030}, "end": {"hydrogen_is": "a hydroxyl", "hydrogen": [{"nearest_O_Å": 0.992, "next_O_Å": 1.76, "between_those_O_Å": 2.74, "nearest_O's_metals": "Ga at 2.11 Å (4 O), In at 2.14 Å (5 O)", "Bader_charge_e": 0.6}], "trapped_electrons": {"of_the_highest_filled_level": "Ga with 3 O has 21% (and gains 0.62 e), Ga with 4 O has 20% (and gains 0.57 e)", "closest_of_those_metals": "Ga–Ga at 2.63 Å, against 3.61 in the perfect film"}}, "end_over_the_start_eV": {"r²SCAN": -0.1, "HSE06": -0.23, "DD-PBE0": -0.22, "HISS": -0.21, "HSE06, relaxed": -0.23}, "barrier_eV": {"r²SCAN": 1.49, "HSE06": 1.44, "DD-PBE0": 1.45, "HISS": 1.51, "HSE06, relaxed": 1.43}, "barrier's_range_across_methods": {"eV": 0.09, "percent_of_their_mean": 6}, "zero-point_change_eV": -0.04, "rates": {"100 °C": {"prefactor_THz": 200.0, "log10_of_the_rate_per_second": {"r²SCAN": -5.8, "HSE06": -5.2, "DD-PBE0": -5.4, "HISS": -6.1, "HSE06, relaxed": -5.0}, "range_in_decades": 1.2, "H's_rate_over_D's": 2.8}, "250 °C": {"prefactor_THz": 110.0, "log10_of_the_rate_per_second": {"r²SCAN": -0.3, "HSE06": 0.2, "DD-PBE0": 0.0, "HISS": -0.5, "HSE06, relaxed": 0.3}, "range_in_decades": 0.8, "H's_rate_over_D's": 2.0}, "400 °C": {"prefactor_THz": 92.0, "log10_of_the_rate_per_second": {"r²SCAN": 2.8, "HSE06": 3.2, "DD-PBE0": 3.1, "HISS": 2.6, "HSE06, relaxed": 3.3}, "range_in_decades": 0.6, "H's_rate_over_D's": 1.7}}}]}], "note_on_the_runs": "A run of rough relaxations has up to four, with the time of all and the steps of the longest.", "run_times": ["rough r²SCAN relaxations of a search, in our DFT code, 9 runs (180 atoms): 563 to 1,308 s each on 4 vCPUs (AMD EPYC, Intel Xeon).", "rough r²SCAN bands, with their saddles and descents, in our DFT code, 16 runs (180 atoms): 280 to 4,316 s each on 8 vCPUs (AMD EPYC, Intel Xeon).", "rough r²SCAN bands, with their saddles and descents, in our DFT code, 11 runs (180 atoms): 777 to 3,152 s each on 4 vCPUs (AMD EPYC, Intel Xeon).", "r²SCAN saddle search and single point, in our DFT code, 3 runs (180 atoms): 473 to 782 s each on 8 vCPUs (Intel Xeon).", "single points in HSE06, DD-PBE0, HISS, with the search for lower states, in our DFT code, 6 runs (180 atoms): 40 to 112 s each on one H100.", "HSE06 saddle search and single point, in our DFT code, 3 runs (180 atoms): 31 to 37 s each on one H100.", "r²SCAN relaxation and single point, in our DFT code, 3 runs (180 atoms): 374 to 648 s each on 8 vCPUs (Intel Xeon).", "HSE06 relaxation and single point, in our DFT code, 3 runs (180 atoms): 26 to 42 s each on one H100.", "the whole cell's rough r²SCAN force constants, by finite differences, in our DFT code, 4 runs (180 atoms): 204 to 235 s each on one H100.", "single point with r²SCAN, then the RPA, in our DFT code, 2 runs (180 atoms): 93 to 101 s each on one H100."]}